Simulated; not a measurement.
{"series": "Thermal ALD on Mo(110) from Mo(C6H6)2", "what_changes": "the co-reactant", "about": "These values are gathered from the members' own records, and the series may have further members that aren't given here. A pair of members is compared in the methods that have both. The methods disagree on it if two put it in opposite orders, each by more than any stated margin, and it's otherwise too close to tell if one is within that margin. Signs are counted likewise. A percentage is null where the mean size is within the margin. Agreement between methods doesn't show that they're right.", "quantities": [{"quantity": "the lowest temperature at which the film grows, limited or not, in K", "methods_and_checks": ["Our own mean-field simulations of thermal ALD on one face of the film, every 25 °C from 50 to 650 °C, with rate constants from plane-wave DFT: rev-vdW-DF2's structures and vibrations, and each functional's single points. Doses are 10 Pa of the precursor for 2 s and 100 Pa of each co-reactant for 10 s. optB88-vdW is close kin to rev-vdW-DF2, and RPBE has no dispersion, which can give a molecule a false barrier to landing. The model has only the film's own surface and buries free carbon only where a quantity says so, so it can miss the decomposition that ends a real window. It assumes that by-products never return, so that an uphill cycle can run, that a dose of Si or B limits itself, and that just one layer of a compound film can react in a cycle, and mixes freely. It also assumes that H and a co-reactant's own species don't crowd the precursor's, though in DFT's layers they do. Many windows rest on that, so a note gives rev-vdW-DF2's value with shared crowding where it differs. Each cycle has its own list of steps, whose choice can change a carbon-bearing precursor's growth hundreds of times, and decide whether there is any. A full layer can jam, since a step's products need their whole size in it, which can give a false lack of growth. Growth can be very sensitive to those sizes: making one residue 7% smaller cut one cycle's a hundredfold, and giving fragments that differ only in H their own sizes, in place of one, moved some onsets by over 200 K, in several functionals alike. Growth counts as the film's where it's near its composition, the precursor doesn't go on depositing with its residues, and no one foreign solid stays favoured, with over one atom a nm² of its foreign elements on the face, through all the doses (in unlimited growth, the precursor's) of the last cycle, or of most of the last ones where they swing. One usually is after some dose, so a real film may be impure. Growth doesn't count as self-limited where a longer dose of the precursor, or of a co-reactant with Al or Zn, was found to raise the deposit steeply, to several layers. All four functionals put every checked deposition from a halide, a carbonyl or RuO4 too far uphill, by about half of its enthalpy's mean size, so a lack of growth, or etching, may be false even where they agree. This model missed our pass mark against published processes (70% of each outcome right, and temperatures within 50 K, better than guessing their median and 75% in order). So did an earlier version, whose cases guided its changes. It ran at its own doses, on flat faces, and is fitted to no case, but wasn't built blind to any. Growth counted, self-limited or not, at any temperature that the paper tried, unless one foreign solid stayed favoured. The figures are rev-vdW-DF2's. Its new cases are too few for a pass. Of 6 processes that grew the metal, it grew it in 3, but all of those are just old cases with one more dose. In 6 that grew an oxide or a nitride, it grew no metal, but nothing else either. For 7 precursors, its temperatures of decomposition were a mean 219 K from the published ones (42% of the absolute temperature; +162 K with its sign), or 120 K (23%; +40 K) if their carbon can become graphite, against 85 K for guessing their median. Many of the published ones are only upper bounds, and one is disputed. On the old cases, which are no test of the changes, it grew the metal in 19 of the 24 that did (RPBE in 4, and rev-vdW-DF2 in 2 if every adsorbate crowds every other), and wrongly in 3 of the 11 that didn't. It was off by 78 K (16%; +58 K) in 18 lowest reported temperatures of growth, against 47 K for guessing, and by 267 K (50%; +255 K) in 8 of decomposition, or 126 K (24%; +37 K) with graphite, against 86 K. Temperatures outside 50 to 650 °C count as those ends, and without graphite 9 of the 15 precursors didn't decompose below 650 °C. Most of the processes that grew the metal burn the ligands of Ru, Rh or Ir, and none confirms the model's growth from a chloride, or of a silicide or an aluminide. The model also missed our pass mark on published processes for Co, Cu, Ni, Pt, W and four nitrides, with no silicide or aluminide among them. They were listed beforehand, but the model was then changed after runs on closely related cycles, and a few weren't calculated. In rev-vdW-DF2 it grew the metal in 13 of 15 that did (7 if every adsorbate crowds every other, and 4 in RPBE), though two of those were only a Cu precursor's own decomposition. The count stayed at 13 until more of nitrogen's steps were added, which made it 14, but that came after these results had been seen, so the gain is no test. It grew the metal in just 2 of 12 more that had been set aside as poorer tests. It grew a conducting nitride in 2 of 10 that did, and only from 450 °C. Of 28 that gave an oxide, another nitride or nothing, it wrongly grew the conductor in 11 (4 with that crowding), and nothing in 14. With O₂ or O₃ as the only co-reactant, all 12 processes of Co, Cu, Ni and W really gave oxides, but it gave the metal in 7. It was off by a mean 122 K (23% of the absolute temperature; +89 K with its sign) in 11 lowest reported temperatures of growth, most of all on the nitrides, against 79 K for guessing their median. In 11 temperatures of decomposition, many only bounds and none on Cu or Ni, it was off by 264 K (51%; +264 K), or 135 K (26%; +84 K) with graphite, against 66 K. Those figures count as 650 °C the 2 that didn't grow below that, and the 7 that didn't decompose (1 with graphite)."], "members": [{"member": "(CH3)2NNH2", "note": "None up to 923 K in rev-vdW-DF2, r²SCAN+rVV10, optB88-vdW and RPBE. The precursor's carbon has no sink in the model's main runs, so any that stays shuts the face, and limits the growth by assumption. A lack of deposition by the precursor alone, or a window's upper end, is therefore no sign that it's stable. In the other limit, if its carbon can also become graphite with no barrier, which may be too easy, the precursor alone first goes on depositing at 150 °C in rev-vdW-DF2. Only bare C atoms and chains become graphite, so any other fragments can jam the face, and delay that by over 100 K."}, {"member": "(CH3)3CNH2", "note": "None up to 923 K in rev-vdW-DF2, r²SCAN+rVV10 and optB88-vdW. Perhaps lower in RPBE. The precursor's carbon has no sink in the model's main runs, so any that stays shuts the face, and limits the growth by assumption. A lack of deposition by the precursor alone, or a window's upper end, is therefore no sign that it's stable. In the other limit, if its carbon can also become graphite with no barrier, which may be too easy, the precursor alone first goes on depositing at 150 °C in rev-vdW-DF2. Only bare C atoms and chains become graphite, so any other fragments can jam the face, and delay that by over 100 K. "}, {"member": "CH3CH(CH3)OH", "note": "None up to 923 K in rev-vdW-DF2, r²SCAN+rVV10, optB88-vdW and RPBE. How much of it would form wasn't calculated. The precursor's carbon has no sink in the model's main runs, so any that stays shuts the face, and limits the growth by assumption. A lack of deposition by the precursor alone, or a window's upper end, is therefore no sign that it's stable. In the other limit, if its carbon can also become graphite with no barrier, which may be too easy, the precursor alone first goes on depositing at 150 °C in rev-vdW-DF2. Only bare C atoms and chains become graphite, so any other fragments can jam the face, and delay that by over 100 K. Growth counts as self-limited at 175 °C in RPBE, though it's unlimited at a lower temperature. Only thresholds tell the two apart, so it may still rise in step with the dose. "}, {"member": "CH3CH2I and then H2", "note": "None up to 923 K in rev-vdW-DF2, r²SCAN+rVV10, optB88-vdW and RPBE. How much of it would form wasn't calculated. At 75 °C in r²SCAN+rVV10 the deposit rises in step with the precursor's dose, though the precursor alone deposits almost nothing. That run has only the shared steps, and may crowd the precursor's own O, N or Si differently, so either result may be false. The precursor's carbon has no sink in the model's main runs, so any that stays shuts the face, and limits the growth by assumption. A lack of deposition by the precursor alone, or a window's upper end, is therefore no sign that it's stable. In the other limit, if its carbon can also become graphite with no barrier, which may be too easy, the precursor alone first goes on depositing at 150 °C in rev-vdW-DF2. Only bare C atoms and chains become graphite, so any other fragments can jam the face, and delay that by over 100 K. Growth counts as self-limited at 150 and 600 to 650 °C in optB88-vdW; 600 to 650 °C in RPBE, though it's unlimited at a lower temperature. Only thresholds tell the two apart, so it may still rise in step with the dose. Growth counts as self-limited at 100 to 150 °C in r²SCAN+rVV10, but may not be saturated, since at up to 100 K less the deposit rises steeply with a longer dose. "}, {"member": "CH3CH2OH", "note": "None up to 923 K in rev-vdW-DF2, r²SCAN+rVV10, optB88-vdW and RPBE. The precursor's carbon has no sink in the model's main runs, so any that stays shuts the face, and limits the growth by assumption. A lack of deposition by the precursor alone, or a window's upper end, is therefore no sign that it's stable. In the other limit, if its carbon can also become graphite with no barrier, which may be too easy, the precursor alone first goes on depositing at 150 °C in rev-vdW-DF2. Only bare C atoms and chains become graphite, so any other fragments can jam the face, and delay that by over 100 K."}, {"member": "CH3OH", "note": "None up to 923 K in rev-vdW-DF2, r²SCAN+rVV10, optB88-vdW and RPBE. How much of it would form wasn't calculated. The precursor's carbon has no sink in the model's main runs, so any that stays shuts the face, and limits the growth by assumption. A lack of deposition by the precursor alone, or a window's upper end, is therefore no sign that it's stable. In the other limit, if its carbon can also become graphite with no barrier, which may be too easy, the precursor alone first goes on depositing at 150 °C in rev-vdW-DF2. Only bare C atoms and chains become graphite, so any other fragments can jam the face, and delay that by over 100 K. Near or below the simulated amounts of O*, DFT's layers rebuild the face or react, so their saturation is unsure, and a real face may go on reacting."}, {"member": "H2", "note": "None up to 923 K in rev-vdW-DF2, r²SCAN+rVV10 and optB88-vdW. Perhaps lower in RPBE. How much of it would form wasn't calculated. The precursor's carbon has no sink in the model's main runs, so any that stays shuts the face, and limits the growth by assumption. A lack of deposition by the precursor alone, or a window's upper end, is therefore no sign that it's stable. In the other limit, if its carbon can also become graphite with no barrier, which may be too easy, the precursor alone first goes on depositing at 150 °C in rev-vdW-DF2. Only bare C atoms and chains become graphite, so any other fragments can jam the face, and delay that by over 100 K. Growth counts as self-limited at 600 to 650 °C in optB88-vdW; 125 to 200 and 600 to 650 °C in RPBE, though it's unlimited at a lower temperature. Only thresholds tell the two apart, so it may still rise in step with the dose. "}, {"member": "H2O", "note": "None up to 923 K in rev-vdW-DF2, r²SCAN+rVV10 and optB88-vdW. Perhaps lower in RPBE. How much of it would form wasn't calculated. The precursor's carbon has no sink in the model's main runs, so any that stays shuts the face, and limits the growth by assumption. A lack of deposition by the precursor alone, or a window's upper end, is therefore no sign that it's stable. In the other limit, if its carbon can also become graphite with no barrier, which may be too easy, the precursor alone first goes on depositing at 150 °C in rev-vdW-DF2. Only bare C atoms and chains become graphite, so any other fragments can jam the face, and delay that by over 100 K. Growth counts as self-limited at 425 to 650 °C in rev-vdW-DF2; 475 to 650 °C in r²SCAN+rVV10; 350 to 650 °C in RPBE, though it's unlimited at a lower temperature. Only thresholds tell the two apart, so it may still rise in step with the dose. Near or below the simulated amounts of O*, DFT's layers rebuild the face or react, so their saturation is unsure, and a real face may go on reacting."}, {"member": "H2O2", "note": "None up to 923 K in rev-vdW-DF2, r²SCAN+rVV10, optB88-vdW and RPBE. How much of it would form wasn't calculated. The precursor's carbon has no sink in the model's main runs, so any that stays shuts the face, and limits the growth by assumption. A lack of deposition by the precursor alone, or a window's upper end, is therefore no sign that it's stable. In the other limit, if its carbon can also become graphite with no barrier, which may be too easy, the precursor alone first goes on depositing at 150 °C in rev-vdW-DF2. Only bare C atoms and chains become graphite, so any other fragments can jam the face, and delay that by over 100 K. Growth counts as self-limited at 525 to 650 °C in rev-vdW-DF2; 575 to 650 °C in r²SCAN+rVV10, though it's unlimited at a lower temperature. Only thresholds tell the two apart, so it may still rise in step with the dose. Growth counts as self-limited at 325 to 400 °C in RPBE, but may not be saturated, since at up to 100 K less the deposit rises steeply with a longer dose. Near or below the simulated amounts of O*, DFT's layers rebuild the face or react, so their saturation is unsure, and a real face may go on reacting."}, {"member": "HCHO", "note": "None up to 923 K in rev-vdW-DF2, r²SCAN+rVV10, optB88-vdW and RPBE. The precursor's carbon has no sink in the model's main runs, so any that stays shuts the face, and limits the growth by assumption. A lack of deposition by the precursor alone, or a window's upper end, is therefore no sign that it's stable. In the other limit, if its carbon can also become graphite with no barrier, which may be too easy, the precursor alone first goes on depositing at 150 °C in rev-vdW-DF2. Only bare C atoms and chains become graphite, so any other fragments can jam the face, and delay that by over 100 K. Near or below the simulated amounts of O*, DFT's layers rebuild the face or react, so their saturation is unsure, and a real face may go on reacting."}, {"member": "HCOOH", "note": "None up to 923 K in rev-vdW-DF2, r²SCAN+rVV10, optB88-vdW and RPBE. How much of it would form wasn't calculated. The precursor's carbon has no sink in the model's main runs, so any that stays shuts the face, and limits the growth by assumption. A lack of deposition by the precursor alone, or a window's upper end, is therefore no sign that it's stable. In the other limit, if its carbon can also become graphite with no barrier, which may be too easy, the precursor alone first goes on depositing at 150 °C in rev-vdW-DF2. Only bare C atoms and chains become graphite, so any other fragments can jam the face, and delay that by over 100 K. Growth counts as self-limited at 175 to 225 and 425 to 650 °C in rev-vdW-DF2; 475 to 650 °C in r²SCAN+rVV10; 125 to 650 °C in RPBE, though it's unlimited at a lower temperature. Only thresholds tell the two apart, so it may still rise in step with the dose. Near or below the simulated amounts of O*, DFT's layers rebuild the face or react, so their saturation is unsure, and a real face may go on reacting."}, {"member": "HI and then H2", "note": "None up to 923 K in rev-vdW-DF2, r²SCAN+rVV10 and optB88-vdW. Perhaps lower in RPBE. How much of it would form wasn't calculated. The precursor's carbon has no sink in the model's main runs, so any that stays shuts the face, and limits the growth by assumption. A lack of deposition by the precursor alone, or a window's upper end, is therefore no sign that it's stable. In the other limit, if its carbon can also become graphite with no barrier, which may be too easy, the precursor alone first goes on depositing at 150 °C in rev-vdW-DF2. Only bare C atoms and chains become graphite, so any other fragments can jam the face, and delay that by over 100 K. Growth counts as self-limited at 600 to 650 °C in optB88-vdW; 125 to 200 and 600 to 650 °C in RPBE, though it's unlimited at a lower temperature. Only thresholds tell the two apart, so it may still rise in step with the dose. "}, {"member": "N2H4", "note": "None up to 923 K in rev-vdW-DF2, r²SCAN+rVV10, optB88-vdW and RPBE. How much of it would form wasn't calculated. The precursor's carbon has no sink in the model's main runs, so any that stays shuts the face, and limits the growth by assumption. A lack of deposition by the precursor alone, or a window's upper end, is therefore no sign that it's stable. In the other limit, if its carbon can also become graphite with no barrier, which may be too easy, the precursor alone first goes on depositing at 150 °C in rev-vdW-DF2. Only bare C atoms and chains become graphite, so any other fragments can jam the face, and delay that by over 100 K. Growth counts as self-limited at 525 to 650 °C in optB88-vdW; 525 to 650 °C in RPBE, though it's unlimited at a lower temperature. Only thresholds tell the two apart, so it may still rise in step with the dose. Near or below the simulated amounts of CN*, NH* and N*, DFT's layers rebuild the face or react, so their saturation is unsure, and a real face may go on reacting."}, {"member": "N2O", "note": "None up to 923 K in rev-vdW-DF2, r²SCAN+rVV10, optB88-vdW and RPBE. How much of it would form wasn't calculated. The precursor's carbon has no sink in the model's main runs, so any that stays shuts the face, and limits the growth by assumption. A lack of deposition by the precursor alone, or a window's upper end, is therefore no sign that it's stable. In the other limit, if its carbon can also become graphite with no barrier, which may be too easy, the precursor alone first goes on depositing at 150 °C in rev-vdW-DF2. Only bare C atoms and chains become graphite, so any other fragments can jam the face, and delay that by over 100 K. Growth counts as self-limited at 525 to 650 °C in rev-vdW-DF2; 575 to 650 °C in r²SCAN+rVV10, though it's unlimited at a lower temperature. Only thresholds tell the two apart, so it may still rise in step with the dose. Growth counts as self-limited at 325 to 400 °C in RPBE, but may not be saturated, since at up to 100 K less the deposit rises steeply with a longer dose. Near or below the simulated amounts of O*, DFT's layers rebuild the face or react, so their saturation is unsure, and a real face may go on reacting."}, {"member": "NH3", "note": "None up to 923 K in rev-vdW-DF2, r²SCAN+rVV10 and optB88-vdW. Perhaps lower in RPBE. The precursor's carbon has no sink in the model's main runs, so any that stays shuts the face, and limits the growth by assumption. A lack of deposition by the precursor alone, or a window's upper end, is therefore no sign that it's stable. In the other limit, if its carbon can also become graphite with no barrier, which may be too easy, the precursor alone first goes on depositing at 150 °C in rev-vdW-DF2. Only bare C atoms and chains become graphite, so any other fragments can jam the face, and delay that by over 100 K. "}, {"member": "NH3 and then H2", "note": "None up to 923 K in rev-vdW-DF2, r²SCAN+rVV10 and optB88-vdW. Perhaps lower in RPBE. How much of it would form wasn't calculated. The precursor's carbon has no sink in the model's main runs, so any that stays shuts the face, and limits the growth by assumption. A lack of deposition by the precursor alone, or a window's upper end, is therefore no sign that it's stable. In the other limit, if its carbon can also become graphite with no barrier, which may be too easy, the precursor alone first goes on depositing at 150 °C in rev-vdW-DF2. Only bare C atoms and chains become graphite, so any other fragments can jam the face, and delay that by over 100 K. Growth counts as self-limited at 350 to 650 °C in optB88-vdW; 125 to 200, 350 to 475 and 550 to 650 °C in RPBE, though it's unlimited at a lower temperature. Only thresholds tell the two apart, so it may still rise in step with the dose. Near or below the simulated amounts of CN*, DFT's layers rebuild the face or react, so their saturation is unsure, and a real face may go on reacting."}, {"member": "O2", "note": "None up to 923 K in rev-vdW-DF2, r²SCAN+rVV10, optB88-vdW and RPBE. How much of it would form wasn't calculated. With O2 or O3 alone, all 12 checked published processes of Co, Cu, Ni and W gave oxides, which can't grow in these cycles, so the growth of metallic Mo is probably false. The precursor's carbon has no sink in the model's main runs, so any that stays shuts the face, and limits the growth by assumption. A lack of deposition by the precursor alone, or a window's upper end, is therefore no sign that it's stable. In the other limit, if its carbon can also become graphite with no barrier, which may be too easy, the precursor alone first goes on depositing at 150 °C in rev-vdW-DF2. Only bare C atoms and chains become graphite, so any other fragments can jam the face, and delay that by over 100 K. Growth counts as self-limited at 525 to 650 °C in rev-vdW-DF2; 575 to 650 °C in r²SCAN+rVV10, though it's unlimited at a lower temperature. Only thresholds tell the two apart, so it may still rise in step with the dose. Growth counts as self-limited at 325 to 400 °C in RPBE, but may not be saturated, since at up to 100 K less the deposit rises steeply with a longer dose. Near or below the simulated amounts of O*, DFT's layers rebuild the face or react, so their saturation is unsure, and a real face may go on reacting."}, {"member": "O2 and then CH3OH", "note": "None up to 923 K in optB88-vdW. With shared crowding, none. The cycles already deposit from 398 K in rev-vdW-DF2 (solid MoC), 473 K in r²SCAN+rVV10 (solid C) and 398 K in optB88-vdW (solid MoC), and only the favouring of that solid keeps this from counting. How much of it would form wasn't calculated. At 375 °C rev-vdW-DF2 favours solid C after Mo(C6H6)2, by 0.42 eV an atom; and MoO2 after O2, by 1.53 eV an atom; and MoC after CH3OH, by 0.34 eV an atom. The model keeps such atoms on top, for another dose to remove, so a real film may be less pure, or that solid. At 125 and 200 to 225 °C in RPBE the deposit rises in step with the precursor's dose, though the precursor alone deposits almost nothing. That run has only the shared steps, and may crowd the precursor's own O, N or Si differently, so either result may be false. The precursor's carbon has no sink in the model's main runs, so any that stays shuts the face, and limits the growth by assumption. A lack of deposition by the precursor alone, or a window's upper end, is therefore no sign that it's stable. In the other limit, if its carbon can also become graphite with no barrier, which may be too easy, the precursor alone first goes on depositing at 150 °C in rev-vdW-DF2. Only bare C atoms and chains become graphite, so any other fragments can jam the face, and delay that by over 100 K. Growth counts as self-limited at 325 to 650 °C in rev-vdW-DF2; 325 to 650 °C in r²SCAN+rVV10; 400 to 475 and 550 to 650 °C in optB88-vdW; 300 to 650 °C in RPBE, though it's unlimited at a lower temperature. Only thresholds tell the two apart, so it may still rise in step with the dose. Near or below the simulated amounts of O*, DFT's layers rebuild the face or react, so their saturation is unsure, and a real face may go on reacting."}, {"member": "O2 and then H2", "note": "None up to 923 K in rev-vdW-DF2, r²SCAN+rVV10 and optB88-vdW. The cycles already deposit from 548 K in rev-vdW-DF2 (solid MoC) and 548 K in r²SCAN+rVV10 (solid MoC), and only the favouring of that solid keeps this from counting. How much of it would form wasn't calculated. At 225 °C in RPBE the deposit rises in step with the precursor's dose, though the precursor alone deposits almost nothing. That run has only the shared steps, and may crowd the precursor's own O, N or Si differently, so either result may be false. The precursor's carbon has no sink in the model's main runs, so any that stays shuts the face, and limits the growth by assumption. A lack of deposition by the precursor alone, or a window's upper end, is therefore no sign that it's stable. In the other limit, if its carbon can also become graphite with no barrier, which may be too easy, the precursor alone first goes on depositing at 150 °C in rev-vdW-DF2. Only bare C atoms and chains become graphite, so any other fragments can jam the face, and delay that by over 100 K. Growth counts as self-limited at 425 to 650 °C in rev-vdW-DF2; 475 to 650 °C in r²SCAN+rVV10, though it's unlimited at a lower temperature. Only thresholds tell the two apart, so it may still rise in step with the dose. Growth counts as self-limited at 275 to 350 °C in RPBE, but may not be saturated, since at up to 100 K less the deposit rises steeply with a longer dose. Near or below the simulated amounts of O*, DFT's layers rebuild the face or react, so their saturation is unsure, and a real face may go on reacting."}, {"member": "O2 and then NH3", "note": "None up to 923 K in rev-vdW-DF2, r²SCAN+rVV10, optB88-vdW and RPBE. How much of it would form wasn't calculated. The precursor's carbon has no sink in the model's main runs, so any that stays shuts the face, and limits the growth by assumption. A lack of deposition by the precursor alone, or a window's upper end, is therefore no sign that it's stable. In the other limit, if its carbon can also become graphite with no barrier, which may be too easy, the precursor alone first goes on depositing at 150 °C in rev-vdW-DF2. Only bare C atoms and chains become graphite, so any other fragments can jam the face, and delay that by over 100 K. Growth counts as self-limited at 500 to 650 °C in rev-vdW-DF2; 550 to 650 °C in r²SCAN+rVV10, though it's unlimited at a lower temperature. Only thresholds tell the two apart, so it may still rise in step with the dose. Growth counts as self-limited at 325 to 400 °C in RPBE, but may not be saturated, since at up to 100 K less the deposit rises steeply with a longer dose. Near or below the simulated amounts of O*, DFT's layers rebuild the face or react, so their saturation is unsure, and a real face may go on reacting."}, {"member": "O3", "note": "None up to 923 K in rev-vdW-DF2, r²SCAN+rVV10, optB88-vdW and RPBE. How much of it would form wasn't calculated. With O2 or O3 alone, all 12 checked published processes of Co, Cu, Ni and W gave oxides, which can't grow in these cycles, so the growth of metallic Mo is probably false. The precursor's carbon has no sink in the model's main runs, so any that stays shuts the face, and limits the growth by assumption. A lack of deposition by the precursor alone, or a window's upper end, is therefore no sign that it's stable. In the other limit, if its carbon can also become graphite with no barrier, which may be too easy, the precursor alone first goes on depositing at 150 °C in rev-vdW-DF2. Only bare C atoms and chains become graphite, so any other fragments can jam the face, and delay that by over 100 K. Growth counts as self-limited at 525 to 650 °C in rev-vdW-DF2; 575 to 650 °C in r²SCAN+rVV10, though it's unlimited at a lower temperature. Only thresholds tell the two apart, so it may still rise in step with the dose. Growth counts as self-limited at 325 to 400 °C in RPBE, but may not be saturated, since at up to 100 K less the deposit rises steeply with a longer dose. Near or below the simulated amounts of O*, DFT's layers rebuild the face or react, so their saturation is unsure, and a real face may go on reacting."}, {"member": "O3 and then H2", "note": "None up to 923 K in rev-vdW-DF2, r²SCAN+rVV10 and optB88-vdW. The cycles already deposit from 548 K in rev-vdW-DF2 (solid MoC) and 548 K in r²SCAN+rVV10 (solid MoC), and only the favouring of that solid keeps this from counting. How much of it would form wasn't calculated. At 225 °C in RPBE the deposit rises in step with the precursor's dose, though the precursor alone deposits almost nothing. That run has only the shared steps, and may crowd the precursor's own O, N or Si differently, so either result may be false. The precursor's carbon has no sink in the model's main runs, so any that stays shuts the face, and limits the growth by assumption. A lack of deposition by the precursor alone, or a window's upper end, is therefore no sign that it's stable. In the other limit, if its carbon can also become graphite with no barrier, which may be too easy, the precursor alone first goes on depositing at 150 °C in rev-vdW-DF2. Only bare C atoms and chains become graphite, so any other fragments can jam the face, and delay that by over 100 K. Growth counts as self-limited at 425 to 650 °C in rev-vdW-DF2; 475 to 650 °C in r²SCAN+rVV10, though it's unlimited at a lower temperature. Only thresholds tell the two apart, so it may still rise in step with the dose. Growth counts as self-limited at 275 to 350 °C in RPBE, but may not be saturated, since at up to 100 K less the deposit rises steeply with a longer dose. Near or below the simulated amounts of O*, DFT's layers rebuild the face or react, so their saturation is unsure, and a real face may go on reacting."}, {"member": "chd", "note": "None up to 923 K in rev-vdW-DF2, r²SCAN+rVV10, optB88-vdW and RPBE. How much of it would form wasn't calculated. The precursor's carbon has no sink in the model's main runs, so any that stays shuts the face, and limits the growth by assumption. A lack of deposition by the precursor alone, or a window's upper end, is therefore no sign that it's stable. In the other limit, if its carbon can also become graphite with no barrier, which may be too easy, the precursor alone first goes on depositing at 150 °C in rev-vdW-DF2. Only bare C atoms and chains become graphite, so any other fragments can jam the face, and delay that by over 100 K. Growth counts as self-limited at 100 to 175 °C in r²SCAN+rVV10; 150 to 200 °C in RPBE, though it's unlimited at a lower temperature. Only thresholds tell the two apart, so it may still rise in step with the dose. "}]}, {"quantity": "the width of the film's window of self-limited growth up to 400 °C, in K (25 for each temperature in it)", "methods_and_checks": ["Our own mean-field simulations of thermal ALD on one face of the film, every 25 °C from 50 to 650 °C, with rate constants from plane-wave DFT: rev-vdW-DF2's structures and vibrations, and each functional's single points. Doses are 10 Pa of the precursor for 2 s and 100 Pa of each co-reactant for 10 s. optB88-vdW is close kin to rev-vdW-DF2, and RPBE has no dispersion, which can give a molecule a false barrier to landing. The model has only the film's own surface and buries free carbon only where a quantity says so, so it can miss the decomposition that ends a real window. It assumes that by-products never return, so that an uphill cycle can run, that a dose of Si or B limits itself, and that just one layer of a compound film can react in a cycle, and mixes freely. It also assumes that H and a co-reactant's own species don't crowd the precursor's, though in DFT's layers they do. Many windows rest on that, so a note gives rev-vdW-DF2's value with shared crowding where it differs. Each cycle has its own list of steps, whose choice can change a carbon-bearing precursor's growth hundreds of times, and decide whether there is any. A full layer can jam, since a step's products need their whole size in it, which can give a false lack of growth. Growth can be very sensitive to those sizes: making one residue 7% smaller cut one cycle's a hundredfold, and giving fragments that differ only in H their own sizes, in place of one, moved some onsets by over 200 K, in several functionals alike. Growth counts as the film's where it's near its composition, the precursor doesn't go on depositing with its residues, and no one foreign solid stays favoured, with over one atom a nm² of its foreign elements on the face, through all the doses (in unlimited growth, the precursor's) of the last cycle, or of most of the last ones where they swing. One usually is after some dose, so a real film may be impure. Growth doesn't count as self-limited where a longer dose of the precursor, or of a co-reactant with Al or Zn, was found to raise the deposit steeply, to several layers. All four functionals put every checked deposition from a halide, a carbonyl or RuO4 too far uphill, by about half of its enthalpy's mean size, so a lack of growth, or etching, may be false even where they agree. This model missed our pass mark against published processes (70% of each outcome right, and temperatures within 50 K, better than guessing their median and 75% in order). So did an earlier version, whose cases guided its changes. It ran at its own doses, on flat faces, and is fitted to no case, but wasn't built blind to any. Growth counted, self-limited or not, at any temperature that the paper tried, unless one foreign solid stayed favoured. The figures are rev-vdW-DF2's. Its new cases are too few for a pass. Of 6 processes that grew the metal, it grew it in 3, but all of those are just old cases with one more dose. In 6 that grew an oxide or a nitride, it grew no metal, but nothing else either. For 7 precursors, its temperatures of decomposition were a mean 219 K from the published ones (42% of the absolute temperature; +162 K with its sign), or 120 K (23%; +40 K) if their carbon can become graphite, against 85 K for guessing their median. Many of the published ones are only upper bounds, and one is disputed. On the old cases, which are no test of the changes, it grew the metal in 19 of the 24 that did (RPBE in 4, and rev-vdW-DF2 in 2 if every adsorbate crowds every other), and wrongly in 3 of the 11 that didn't. It was off by 78 K (16%; +58 K) in 18 lowest reported temperatures of growth, against 47 K for guessing, and by 267 K (50%; +255 K) in 8 of decomposition, or 126 K (24%; +37 K) with graphite, against 86 K. Temperatures outside 50 to 650 °C count as those ends, and without graphite 9 of the 15 precursors didn't decompose below 650 °C. Most of the processes that grew the metal burn the ligands of Ru, Rh or Ir, and none confirms the model's growth from a chloride, or of a silicide or an aluminide. The model also missed our pass mark on published processes for Co, Cu, Ni, Pt, W and four nitrides, with no silicide or aluminide among them. They were listed beforehand, but the model was then changed after runs on closely related cycles, and a few weren't calculated. In rev-vdW-DF2 it grew the metal in 13 of 15 that did (7 if every adsorbate crowds every other, and 4 in RPBE), though two of those were only a Cu precursor's own decomposition. The count stayed at 13 until more of nitrogen's steps were added, which made it 14, but that came after these results had been seen, so the gain is no test. It grew the metal in just 2 of 12 more that had been set aside as poorer tests. It grew a conducting nitride in 2 of 10 that did, and only from 450 °C. Of 28 that gave an oxide, another nitride or nothing, it wrongly grew the conductor in 11 (4 with that crowding), and nothing in 14. With O₂ or O₃ as the only co-reactant, all 12 processes of Co, Cu, Ni and W really gave oxides, but it gave the metal in 7. It was off by a mean 122 K (23% of the absolute temperature; +89 K with its sign) in 11 lowest reported temperatures of growth, most of all on the nitrides, against 79 K for guessing their median. In 11 temperatures of decomposition, many only bounds and none on Cu or Ni, it was off by 264 K (51%; +264 K), or 135 K (26%; +84 K) with graphite, against 66 K. Those figures count as 650 °C the 2 that didn't grow below that, and the 7 that didn't decompose (1 with graphite)."], "members": [{"member": "(CH3)2NNH2", "note": "The precursor's carbon has no sink in the model's main runs, so any that stays shuts the face, and limits the growth by assumption. A lack of deposition by the precursor alone, or a window's upper end, is therefore no sign that it's stable. In the other limit, if its carbon can also become graphite with no barrier, which may be too easy, the precursor alone first goes on depositing at 150 °C in rev-vdW-DF2. Only bare C atoms and chains become graphite, so any other fragments can jam the face, and delay that by over 100 K.", "r²SCAN+rVV10": 0.0, "optB88-vdW": 0.0, "RPBE": 0.0}, {"member": "(CH3)3CNH2", "note": "The precursor's carbon has no sink in the model's main runs, so any that stays shuts the face, and limits the growth by assumption. A lack of deposition by the precursor alone, or a window's upper end, is therefore no sign that it's stable. In the other limit, if its carbon can also become graphite with no barrier, which may be too easy, the precursor alone first goes on depositing at 150 °C in rev-vdW-DF2. Only bare C atoms and chains become graphite, so any other fragments can jam the face, and delay that by over 100 K. ", "r²SCAN+rVV10": 0.0, "optB88-vdW": 0.0, "RPBE": 0.0}, {"member": "CH3CH(CH3)OH", "note": "The precursor's carbon has no sink in the model's main runs, so any that stays shuts the face, and limits the growth by assumption. A lack of deposition by the precursor alone, or a window's upper end, is therefore no sign that it's stable. In the other limit, if its carbon can also become graphite with no barrier, which may be too easy, the precursor alone first goes on depositing at 150 °C in rev-vdW-DF2. Only bare C atoms and chains become graphite, so any other fragments can jam the face, and delay that by over 100 K. Growth counts as self-limited at 175 °C in RPBE, though it's unlimited at a lower temperature. Only thresholds tell the two apart, so it may still rise in step with the dose. ", "r²SCAN+rVV10": 0.0, "optB88-vdW": 0.0, "RPBE": 0.0}, {"member": "CH3CH2I and then H2", "note": "At 75 °C in r²SCAN+rVV10 the deposit rises in step with the precursor's dose, though the precursor alone deposits almost nothing. That run has only the shared steps, and may crowd the precursor's own O, N or Si differently, so either result may be false. The precursor's carbon has no sink in the model's main runs, so any that stays shuts the face, and limits the growth by assumption. A lack of deposition by the precursor alone, or a window's upper end, is therefore no sign that it's stable. In the other limit, if its carbon can also become graphite with no barrier, which may be too easy, the precursor alone first goes on depositing at 150 °C in rev-vdW-DF2. Only bare C atoms and chains become graphite, so any other fragments can jam the face, and delay that by over 100 K. Growth counts as self-limited at 150 and 600 to 650 °C in optB88-vdW; 600 to 650 °C in RPBE, though it's unlimited at a lower temperature. Only thresholds tell the two apart, so it may still rise in step with the dose. Growth counts as self-limited at 100 to 150 °C in r²SCAN+rVV10, but may not be saturated, since at up to 100 K less the deposit rises steeply with a longer dose. ", "r²SCAN+rVV10": 0.0, "optB88-vdW": 0.0, "RPBE": 0.0}, {"member": "CH3CH2OH", "note": "The precursor's carbon has no sink in the model's main runs, so any that stays shuts the face, and limits the growth by assumption. A lack of deposition by the precursor alone, or a window's upper end, is therefore no sign that it's stable. In the other limit, if its carbon can also become graphite with no barrier, which may be too easy, the precursor alone first goes on depositing at 150 °C in rev-vdW-DF2. Only bare C atoms and chains become graphite, so any other fragments can jam the face, and delay that by over 100 K.", "r²SCAN+rVV10": 0.0, "optB88-vdW": 0.0, "RPBE": 0.0}, {"member": "CH3OH", "note": "The precursor's carbon has no sink in the model's main runs, so any that stays shuts the face, and limits the growth by assumption. A lack of deposition by the precursor alone, or a window's upper end, is therefore no sign that it's stable. In the other limit, if its carbon can also become graphite with no barrier, which may be too easy, the precursor alone first goes on depositing at 150 °C in rev-vdW-DF2. Only bare C atoms and chains become graphite, so any other fragments can jam the face, and delay that by over 100 K. Near or below the simulated amounts of O*, DFT's layers rebuild the face or react, so their saturation is unsure, and a real face may go on reacting.", "r²SCAN+rVV10": 0.0, "optB88-vdW": 0.0, "RPBE": 0.0}, {"member": "H2", "note": "The precursor's carbon has no sink in the model's main runs, so any that stays shuts the face, and limits the growth by assumption. A lack of deposition by the precursor alone, or a window's upper end, is therefore no sign that it's stable. In the other limit, if its carbon can also become graphite with no barrier, which may be too easy, the precursor alone first goes on depositing at 150 °C in rev-vdW-DF2. Only bare C atoms and chains become graphite, so any other fragments can jam the face, and delay that by over 100 K. Growth counts as self-limited at 600 to 650 °C in optB88-vdW; 125 to 200 and 600 to 650 °C in RPBE, though it's unlimited at a lower temperature. Only thresholds tell the two apart, so it may still rise in step with the dose. ", "r²SCAN+rVV10": 0.0, "optB88-vdW": 0.0, "RPBE": 0.0}, {"member": "H2O", "note": "The precursor's carbon has no sink in the model's main runs, so any that stays shuts the face, and limits the growth by assumption. A lack of deposition by the precursor alone, or a window's upper end, is therefore no sign that it's stable. In the other limit, if its carbon can also become graphite with no barrier, which may be too easy, the precursor alone first goes on depositing at 150 °C in rev-vdW-DF2. Only bare C atoms and chains become graphite, so any other fragments can jam the face, and delay that by over 100 K. Growth counts as self-limited at 425 to 650 °C in rev-vdW-DF2; 475 to 650 °C in r²SCAN+rVV10; 350 to 650 °C in RPBE, though it's unlimited at a lower temperature. Only thresholds tell the two apart, so it may still rise in step with the dose. Near or below the simulated amounts of O*, DFT's layers rebuild the face or react, so their saturation is unsure, and a real face may go on reacting.", "r²SCAN+rVV10": 0.0, "optB88-vdW": 0.0, "RPBE": 0.0}, {"member": "H2O2", "note": "The precursor's carbon has no sink in the model's main runs, so any that stays shuts the face, and limits the growth by assumption. A lack of deposition by the precursor alone, or a window's upper end, is therefore no sign that it's stable. In the other limit, if its carbon can also become graphite with no barrier, which may be too easy, the precursor alone first goes on depositing at 150 °C in rev-vdW-DF2. Only bare C atoms and chains become graphite, so any other fragments can jam the face, and delay that by over 100 K. Growth counts as self-limited at 525 to 650 °C in rev-vdW-DF2; 575 to 650 °C in r²SCAN+rVV10, though it's unlimited at a lower temperature. Only thresholds tell the two apart, so it may still rise in step with the dose. Growth counts as self-limited at 325 to 400 °C in RPBE, but may not be saturated, since at up to 100 K less the deposit rises steeply with a longer dose. Near or below the simulated amounts of O*, DFT's layers rebuild the face or react, so their saturation is unsure, and a real face may go on reacting.", "r²SCAN+rVV10": 0.0, "optB88-vdW": 0.0, "RPBE": 0.0}, {"member": "HCHO", "note": "The precursor's carbon has no sink in the model's main runs, so any that stays shuts the face, and limits the growth by assumption. A lack of deposition by the precursor alone, or a window's upper end, is therefore no sign that it's stable. In the other limit, if its carbon can also become graphite with no barrier, which may be too easy, the precursor alone first goes on depositing at 150 °C in rev-vdW-DF2. Only bare C atoms and chains become graphite, so any other fragments can jam the face, and delay that by over 100 K. Near or below the simulated amounts of O*, DFT's layers rebuild the face or react, so their saturation is unsure, and a real face may go on reacting.", "r²SCAN+rVV10": 0.0, "optB88-vdW": 0.0, "RPBE": 0.0}, {"member": "HCOOH", "note": "The precursor's carbon has no sink in the model's main runs, so any that stays shuts the face, and limits the growth by assumption. A lack of deposition by the precursor alone, or a window's upper end, is therefore no sign that it's stable. In the other limit, if its carbon can also become graphite with no barrier, which may be too easy, the precursor alone first goes on depositing at 150 °C in rev-vdW-DF2. Only bare C atoms and chains become graphite, so any other fragments can jam the face, and delay that by over 100 K. Growth counts as self-limited at 175 to 225 and 425 to 650 °C in rev-vdW-DF2; 475 to 650 °C in r²SCAN+rVV10; 125 to 650 °C in RPBE, though it's unlimited at a lower temperature. Only thresholds tell the two apart, so it may still rise in step with the dose. Near or below the simulated amounts of O*, DFT's layers rebuild the face or react, so their saturation is unsure, and a real face may go on reacting.", "r²SCAN+rVV10": 0.0, "optB88-vdW": 0.0, "RPBE": 0.0}, {"member": "HI and then H2", "note": "The precursor's carbon has no sink in the model's main runs, so any that stays shuts the face, and limits the growth by assumption. A lack of deposition by the precursor alone, or a window's upper end, is therefore no sign that it's stable. In the other limit, if its carbon can also become graphite with no barrier, which may be too easy, the precursor alone first goes on depositing at 150 °C in rev-vdW-DF2. Only bare C atoms and chains become graphite, so any other fragments can jam the face, and delay that by over 100 K. Growth counts as self-limited at 600 to 650 °C in optB88-vdW; 125 to 200 and 600 to 650 °C in RPBE, though it's unlimited at a lower temperature. Only thresholds tell the two apart, so it may still rise in step with the dose. ", "r²SCAN+rVV10": 0.0, "optB88-vdW": 0.0, "RPBE": 0.0}, {"member": "N2H4", "note": "The precursor's carbon has no sink in the model's main runs, so any that stays shuts the face, and limits the growth by assumption. A lack of deposition by the precursor alone, or a window's upper end, is therefore no sign that it's stable. In the other limit, if its carbon can also become graphite with no barrier, which may be too easy, the precursor alone first goes on depositing at 150 °C in rev-vdW-DF2. Only bare C atoms and chains become graphite, so any other fragments can jam the face, and delay that by over 100 K. Growth counts as self-limited at 525 to 650 °C in optB88-vdW; 525 to 650 °C in RPBE, though it's unlimited at a lower temperature. Only thresholds tell the two apart, so it may still rise in step with the dose. Near or below the simulated amounts of CN*, NH* and N*, DFT's layers rebuild the face or react, so their saturation is unsure, and a real face may go on reacting.", "r²SCAN+rVV10": 0.0, "optB88-vdW": 0.0, "RPBE": 0.0}, {"member": "N2O", "note": "The precursor's carbon has no sink in the model's main runs, so any that stays shuts the face, and limits the growth by assumption. A lack of deposition by the precursor alone, or a window's upper end, is therefore no sign that it's stable. In the other limit, if its carbon can also become graphite with no barrier, which may be too easy, the precursor alone first goes on depositing at 150 °C in rev-vdW-DF2. Only bare C atoms and chains become graphite, so any other fragments can jam the face, and delay that by over 100 K. Growth counts as self-limited at 525 to 650 °C in rev-vdW-DF2; 575 to 650 °C in r²SCAN+rVV10, though it's unlimited at a lower temperature. Only thresholds tell the two apart, so it may still rise in step with the dose. Growth counts as self-limited at 325 to 400 °C in RPBE, but may not be saturated, since at up to 100 K less the deposit rises steeply with a longer dose. Near or below the simulated amounts of O*, DFT's layers rebuild the face or react, so their saturation is unsure, and a real face may go on reacting.", "r²SCAN+rVV10": 0.0, "optB88-vdW": 0.0, "RPBE": 0.0}, {"member": "NH3", "note": "The precursor's carbon has no sink in the model's main runs, so any that stays shuts the face, and limits the growth by assumption. A lack of deposition by the precursor alone, or a window's upper end, is therefore no sign that it's stable. In the other limit, if its carbon can also become graphite with no barrier, which may be too easy, the precursor alone first goes on depositing at 150 °C in rev-vdW-DF2. Only bare C atoms and chains become graphite, so any other fragments can jam the face, and delay that by over 100 K. ", "r²SCAN+rVV10": 0.0, "optB88-vdW": 0.0, "RPBE": 0.0}, {"member": "NH3 and then H2", "note": "The precursor's carbon has no sink in the model's main runs, so any that stays shuts the face, and limits the growth by assumption. A lack of deposition by the precursor alone, or a window's upper end, is therefore no sign that it's stable. In the other limit, if its carbon can also become graphite with no barrier, which may be too easy, the precursor alone first goes on depositing at 150 °C in rev-vdW-DF2. Only bare C atoms and chains become graphite, so any other fragments can jam the face, and delay that by over 100 K. Growth counts as self-limited at 350 to 650 °C in optB88-vdW; 125 to 200, 350 to 475 and 550 to 650 °C in RPBE, though it's unlimited at a lower temperature. Only thresholds tell the two apart, so it may still rise in step with the dose. Near or below the simulated amounts of CN*, DFT's layers rebuild the face or react, so their saturation is unsure, and a real face may go on reacting.", "r²SCAN+rVV10": 0.0, "optB88-vdW": 0.0, "RPBE": 0.0}, {"member": "O2", "note": "With O2 or O3 alone, all 12 checked published processes of Co, Cu, Ni and W gave oxides, which can't grow in these cycles, so the growth of metallic Mo is probably false. The precursor's carbon has no sink in the model's main runs, so any that stays shuts the face, and limits the growth by assumption. A lack of deposition by the precursor alone, or a window's upper end, is therefore no sign that it's stable. In the other limit, if its carbon can also become graphite with no barrier, which may be too easy, the precursor alone first goes on depositing at 150 °C in rev-vdW-DF2. Only bare C atoms and chains become graphite, so any other fragments can jam the face, and delay that by over 100 K. Growth counts as self-limited at 525 to 650 °C in rev-vdW-DF2; 575 to 650 °C in r²SCAN+rVV10, though it's unlimited at a lower temperature. Only thresholds tell the two apart, so it may still rise in step with the dose. Growth counts as self-limited at 325 to 400 °C in RPBE, but may not be saturated, since at up to 100 K less the deposit rises steeply with a longer dose. Near or below the simulated amounts of O*, DFT's layers rebuild the face or react, so their saturation is unsure, and a real face may go on reacting.", "r²SCAN+rVV10": 0.0, "optB88-vdW": 0.0, "RPBE": 0.0}, {"member": "O2 and then CH3OH", "note": "With shared crowding, 0 K. The precursor's own deposition leaves 0 K of rev-vdW-DF2's window if its carbon can also become graphite with no barrier. At 375 °C rev-vdW-DF2 favours solid C after Mo(C6H6)2, by 0.42 eV an atom; and MoO2 after O2, by 1.53 eV an atom; and MoC after CH3OH, by 0.34 eV an atom. The model keeps such atoms on top, for another dose to remove, so a real film may be less pure, or that solid. At 125 and 200 to 225 °C in RPBE the deposit rises in step with the precursor's dose, though the precursor alone deposits almost nothing. That run has only the shared steps, and may crowd the precursor's own O, N or Si differently, so either result may be false. The precursor's carbon has no sink in the model's main runs, so any that stays shuts the face, and limits the growth by assumption. A lack of deposition by the precursor alone, or a window's upper end, is therefore no sign that it's stable. In the other limit, if its carbon can also become graphite with no barrier, which may be too easy, the precursor alone first goes on depositing at 150 °C in rev-vdW-DF2. Only bare C atoms and chains become graphite, so any other fragments can jam the face, and delay that by over 100 K. Growth counts as self-limited at 325 to 650 °C in rev-vdW-DF2; 325 to 650 °C in r²SCAN+rVV10; 400 to 475 and 550 to 650 °C in optB88-vdW; 300 to 650 °C in RPBE, though it's unlimited at a lower temperature. Only thresholds tell the two apart, so it may still rise in step with the dose. Near or below the simulated amounts of O*, DFT's layers rebuild the face or react, so their saturation is unsure, and a real face may go on reacting.", "optB88-vdW": 0.0, "RPBE": 0.0}, {"member": "O2 and then H2", "note": "At 225 °C in RPBE the deposit rises in step with the precursor's dose, though the precursor alone deposits almost nothing. That run has only the shared steps, and may crowd the precursor's own O, N or Si differently, so either result may be false. The precursor's carbon has no sink in the model's main runs, so any that stays shuts the face, and limits the growth by assumption. A lack of deposition by the precursor alone, or a window's upper end, is therefore no sign that it's stable. In the other limit, if its carbon can also become graphite with no barrier, which may be too easy, the precursor alone first goes on depositing at 150 °C in rev-vdW-DF2. Only bare C atoms and chains become graphite, so any other fragments can jam the face, and delay that by over 100 K. Growth counts as self-limited at 425 to 650 °C in rev-vdW-DF2; 475 to 650 °C in r²SCAN+rVV10, though it's unlimited at a lower temperature. Only thresholds tell the two apart, so it may still rise in step with the dose. Growth counts as self-limited at 275 to 350 °C in RPBE, but may not be saturated, since at up to 100 K less the deposit rises steeply with a longer dose. Near or below the simulated amounts of O*, DFT's layers rebuild the face or react, so their saturation is unsure, and a real face may go on reacting.", "r²SCAN+rVV10": 0.0, "optB88-vdW": 0.0}, {"member": "O2 and then NH3", "note": "The precursor's carbon has no sink in the model's main runs, so any that stays shuts the face, and limits the growth by assumption. A lack of deposition by the precursor alone, or a window's upper end, is therefore no sign that it's stable. In the other limit, if its carbon can also become graphite with no barrier, which may be too easy, the precursor alone first goes on depositing at 150 °C in rev-vdW-DF2. Only bare C atoms and chains become graphite, so any other fragments can jam the face, and delay that by over 100 K. Growth counts as self-limited at 500 to 650 °C in rev-vdW-DF2; 550 to 650 °C in r²SCAN+rVV10, though it's unlimited at a lower temperature. Only thresholds tell the two apart, so it may still rise in step with the dose. Growth counts as self-limited at 325 to 400 °C in RPBE, but may not be saturated, since at up to 100 K less the deposit rises steeply with a longer dose. Near or below the simulated amounts of O*, DFT's layers rebuild the face or react, so their saturation is unsure, and a real face may go on reacting.", "r²SCAN+rVV10": 0.0, "optB88-vdW": 0.0, "RPBE": 0.0}, {"member": "O3", "note": "With O2 or O3 alone, all 12 checked published processes of Co, Cu, Ni and W gave oxides, which can't grow in these cycles, so the growth of metallic Mo is probably false. The precursor's carbon has no sink in the model's main runs, so any that stays shuts the face, and limits the growth by assumption. A lack of deposition by the precursor alone, or a window's upper end, is therefore no sign that it's stable. In the other limit, if its carbon can also become graphite with no barrier, which may be too easy, the precursor alone first goes on depositing at 150 °C in rev-vdW-DF2. Only bare C atoms and chains become graphite, so any other fragments can jam the face, and delay that by over 100 K. Growth counts as self-limited at 525 to 650 °C in rev-vdW-DF2; 575 to 650 °C in r²SCAN+rVV10, though it's unlimited at a lower temperature. Only thresholds tell the two apart, so it may still rise in step with the dose. Growth counts as self-limited at 325 to 400 °C in RPBE, but may not be saturated, since at up to 100 K less the deposit rises steeply with a longer dose. Near or below the simulated amounts of O*, DFT's layers rebuild the face or react, so their saturation is unsure, and a real face may go on reacting.", "r²SCAN+rVV10": 0.0, "optB88-vdW": 0.0, "RPBE": 0.0}, {"member": "O3 and then H2", "note": "At 225 °C in RPBE the deposit rises in step with the precursor's dose, though the precursor alone deposits almost nothing. That run has only the shared steps, and may crowd the precursor's own O, N or Si differently, so either result may be false. The precursor's carbon has no sink in the model's main runs, so any that stays shuts the face, and limits the growth by assumption. A lack of deposition by the precursor alone, or a window's upper end, is therefore no sign that it's stable. In the other limit, if its carbon can also become graphite with no barrier, which may be too easy, the precursor alone first goes on depositing at 150 °C in rev-vdW-DF2. Only bare C atoms and chains become graphite, so any other fragments can jam the face, and delay that by over 100 K. Growth counts as self-limited at 425 to 650 °C in rev-vdW-DF2; 475 to 650 °C in r²SCAN+rVV10, though it's unlimited at a lower temperature. Only thresholds tell the two apart, so it may still rise in step with the dose. Growth counts as self-limited at 275 to 350 °C in RPBE, but may not be saturated, since at up to 100 K less the deposit rises steeply with a longer dose. Near or below the simulated amounts of O*, DFT's layers rebuild the face or react, so their saturation is unsure, and a real face may go on reacting.", "r²SCAN+rVV10": 0.0, "optB88-vdW": 0.0}, {"member": "chd", "note": "The precursor's carbon has no sink in the model's main runs, so any that stays shuts the face, and limits the growth by assumption. A lack of deposition by the precursor alone, or a window's upper end, is therefore no sign that it's stable. In the other limit, if its carbon can also become graphite with no barrier, which may be too easy, the precursor alone first goes on depositing at 150 °C in rev-vdW-DF2. Only bare C atoms and chains become graphite, so any other fragments can jam the face, and delay that by over 100 K. Growth counts as self-limited at 100 to 175 °C in r²SCAN+rVV10; 150 to 200 °C in RPBE, though it's unlimited at a lower temperature. Only thresholds tell the two apart, so it may still rise in step with the dose. ", "r²SCAN+rVV10": 0.0, "optB88-vdW": 0.0, "RPBE": 0.0}]}]}